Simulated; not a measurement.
{"material": "P-4m2 InGaP₂(100) [zincblende (110)] on Cc BiScO₃(010)", "family": "junctions of semiconductors and insulators", "design": {"substrate": "BiScO3", "film": "InGaP2", "fit": 1}, "method": "One abrupt interface between two stoichiometric slabs in vacuum, at 0 K, with the film strained to the substrate. Indices are on the axes of each space group's standard setting. Each crystal was relaxed beforehand in r²SCAN+rVV10 in VASP. The learned potential PET-MAD ranked its faces and endings, and with D3 chose the arrangement, and but for magnetic metals and some other magnets set the film's thinning and inner displacements and each slab's far face, which DFT holds as they are. r²SCAN+rVV10 in our DFT code (PAW, 480 eV, dipole correction) relaxed up to 6 Å on each side of the interface, and the same atoms of each slab alone, for up to three pairs of endings. The values are those of the pair with the highest work of separation less the cost of its two cuts, which is the potential's less what the bare slabs gain in DFT. Band edges are those of the unstrained bulk crystals in HSE06, plus any spin–orbit shift from r²SCAN in VASP, lined up by the atoms' potentials in each slab's middle, and followed to the interface along any field there.", "check_against_measurements": {"summary": "The valence offsets were compared with published measurements on 103 pairs, whatever face was measured, and the conduction offsets on 40, many of them derived from measured gaps. They were 0.91 and 0.93 eV off (root mean square). Half of the valence offsets were within 0.38 eV, but 19 missed by over 1 eV, and the worst by 3.9 eV. Sorted afterwards, those with a face that is said to be made neutral by a partly filled plane, or with a warning of a field, did no better than predicting no change, and those with a gap of over 6 eV were about 1.2 eV off. The work and the dipole are unchecked. About a fifth of the library was added after this comparison: most of its magnets, ordered alloys and semimetals, every crystal of over 24 atoms, and those with Pr, Nd or a noble gas.", "properties": {"valence offset": {"bar": "missed, with a mean error in a change of 0.92 eV, against a bar of 0.35 and 1.76 for predicting no change", "least_change_taken_as_resolved": "0.95 eV"}, "conduction offset": {"bar": "missed, with a mean error in a change of 0.70 eV, against a bar of 0.35 and 1.42 for predicting no change", "least_change_taken_as_resolved": "0.95 eV"}}}, "warnings": ["Under this face, InGaP₂'s ordered cell has planes with unlike shares of In and Ga, where a random alloy's are alike. So its bare levels and the values belong to this ordering and ending, and needn't be the alloy's.", "InGaP₂ is a small ordered cell, which stands for a crystal whose mixed atoms are usually disordered. Its gap and band edges may differ from a random one's by a few tenths of an eV.", "Nothing tests how far the two crystals would react in time, or whether this interface could be grown. Other faces, endings or oxygen contents can give very different values."], "caution": "Some of these results are doubtful; see the notes after them.", "substrate": {"formula": "BiScO3", "space_group": "Cc", "lattice_lengths_A": [9.855, 5.791, 10.05], "face": "(010)", "cells_in_the_ending": 1, "outer_planes_before_relaxing": "O₄, Bi₂O₂ at 0.9 Å, Sc₄ at 1.3 Å, Bi₂O₂ at 1.7 Å", "on_the_relaxed_bare_face": "each element's outermost atom lies at a depth of 0.0 Å for Bi, 0.3 Å for O and 1.5 Å for Sc", "hse06_gap_eV": 3.59, "r2scan_rvv10_gap_without_spin_orbit_coupling_eV": 3.1, "spin_orbit_coupling_included": true, "bare_ionisation_energy_eV": 6.53, "bare_electron_affinity_eV": 2.95}, "film": {"formula": "InGaP2", "space_group": "P-4m2", "lattice_lengths_A": [3.985, 3.985, 5.709], "face": "(100)", "cells_in_the_ending": 1, "outer_planes_before_relaxing": "InP, GaP at 2.0 Å", "on_the_relaxed_bare_face": "each element's outermost atom lies at a depth of 0.0 Å for P, 0.6 Å for In and 2.1 Å for Ga", "note": "The lattice lengths are the unstrained crystal's, and the bare levels the strained film's.", "hse06_gap_eV": 1.78, "r2scan_rvv10_gap_without_spin_orbit_coupling_eV": 1.39, "spin_orbit_coupling_included": true, "bare_ionisation_energy_eV": 5.48, "bare_electron_affinity_eV": 3.7}, "fit": "4 cells of InGaP₂(100) on 1 of BiScO₃(010), with [02-1] along [100], in 94.0 Å² and 236 atoms; the film is strained by +2.8% and +0.5% in the plane and −1.0% along its normal", "values": {"valence_offset_eV": 1.67, "conduction_offset_eV": -0.14, "work_of_separation_J_per_m2": 0.88, "shortest_distance_across_A": 2.11, "interface_dipole_eV": 0.61, "alignment": "between types I and II, as the two conduction edges are nearly level"}, "standard_errors": {}, "definitions": {"valence_offset_eV": "The film's valence edge less the substrate's.", "conduction_offset_eV": "The film's conduction edge less the substrate's.", "work_of_separation_J_per_m2": "The energy to part the interface into two relaxed slabs, with the film still strained.", "shortest_distance_across_A": "The shortest distance between an atom of the substrate and one of the film.", "interface_dipole_eV": "How far joining raises the film's levels against the substrate's, from where a common vacuum level puts them."}, "search": ["the learned potential PET-MAD, with D3's dispersion, relaxed 32 placings of 2 pairs of endings, and has a work of separation of 0.92 J/m² for this one", "BiScO₃ ends, before relaxing and in one cell of its face, in O₄, Bi₂O₂ at 0.9 Å, Sc₄ at 1.3 Å, Bi₂O₂ at 1.7 Å", "InGaP₂ ends, before relaxing and in one cell of its face, in InP, GaP at 2.0 Å", "InGaP₂'s indices are on its ordered cell's axes, and its (100) is the (110) face of its parent zincblende"], "other_endings": ["in the same DFT with InGaP₂ ending in GaP, InP at 2.0 Å, which ranks 0.04 J/m² behind: valence offset +1.26 eV, conduction offset −0.54 eV, dipole +0.52 eV and work of separation 0.84 J/m², with a bare ionisation energy of 5.79 eV for InGaP₂ and Ga–O nearest across (its joined cell's furthest atom, of O, moved 0.79 Å; less sure, for a rearranged bare slab)"], "bonding": "shortest distance across 2.11 Å (In–O, the film's atom first); contacts within 1.17 times their covalent radii and 0.7 Å of both atoms' shortest: In–O 4.3 per nm² at 2.11–2.37 Å, P–Bi 2.1 per nm² at 2.63–2.67 Å", "structure": {"cell_A": [[9.855, 0.0, 0.0], [3.164, 9.539, 0.0], [0.0, 0.0, 57.6]], "symbols": "O O O O O O Bi Bi Sc Sc Sc Sc Bi Bi O O O O O O O O O O O O Bi Bi Sc Sc Sc Sc Bi Bi O O O O O O O O O O O O Bi Bi Sc Sc Sc Sc Bi Bi O O O O O O O O O O O O Bi Bi Sc Sc Sc Sc Bi Bi O O O O O O O O O O O O Bi Bi Sc Sc Sc Sc Bi Bi O O O O O O O O O O O O Bi Bi Sc Sc Sc Sc Bi Bi O O O O O O O O O O O O Bi Bi Sc Sc Sc Sc Bi Bi O O O O O O Ga P In P Ga P In P Ga P In P Ga P In P Ga P In P Ga P In P Ga P In P Ga P In P Ga P In P Ga P In P Ga P In P Ga P In P Ga P In P Ga P In P Ga P In P Ga P In P Ga P In P Ga P In P Ga P In P Ga P In P Ga P In P Ga P In P Ga P In P Ga P In P", "substrate_atoms": 140, "positions_from_the_learned_potential_A": [[7.74, 7.41, 6.87], [2.59, 7.51, 6.92], [5.26, 9.18, 7.24], [6.7, 0.19, 7.21], [3.4, 2.34, 7.67], [6.53, 4.52, 7.92], [7.87, 9.28, 7.72], [4.43, 7.35, 7.76], [4.74, 3.57, 8.39], [7.9, 6.06, 8.25], [1.8, 1.29, 8.32], [11.24, 8.62, 8.06], [7.83, 2.64, 8.46], [11.28, 4.93, 8.58], [9.55, 0.69, 8.56], [10.02, 6.95, 8.66], [3.65, 4.88, 9.4], [9.03, 4.47, 9.06], [5.85, 2.31, 9.46], [1.3, 2.96, 9.58], [3.16, 7.68, 9.65], [7.55, 7.34, 9.81], [10.59, 9.2, 10.08], [2.15, 0.26, 10.03], [8.32, 2.32, 10.63], [11.11, 5.44, 10.7], [9.8, 0.09, 10.62], [9.66, 7.33, 10.77], [9.81, 3.66, 11.03], [3.26, 6.06, 11.07], [6.54, 1.27, 11.13], [6.41, 8.46, 11.16], [3.12, 2.5, 11.4], [6.53, 4.78, 11.5], [4.63, 0.48, 11.51], [5.16, 6.8, 11.55], [8.57, 4.82, 12.3], [3.68, 4.45, 12.33], [1.12, 2.53, 12.34], [6.08, 2.87, 12.38], [7.66, 7.64, 12.71], [2.7, 7.3, 12.76], [5.27, 9.22, 12.77], [6.99, 0.05, 12.79], [3.53, 2.05, 13.6], [6.17, 5.29, 13.6], [4.95, 0.03, 13.65], [4.72, 7.3, 13.66], [4.84, 3.66, 13.97], [8.11, 6.05, 13.99], [1.6, 1.28, 14.0], [11.35, 8.43, 14.03], [8.06, 2.53, 14.33], [1.6, 4.8, 14.35], [9.52, 0.52, 14.39], [10.04, 6.82, 14.4], [3.64, 4.82, 15.2], [8.61, 4.45, 15.22], [6.05, 2.53, 15.23], [1.15, 2.87, 15.28], [2.73, 7.64, 15.61], [7.63, 7.3, 15.65], [10.19, 9.22, 15.67], [2.06, 0.05, 15.69], [8.46, 2.05, 16.49], [11.1, 5.29, 16.49], [0.02, 0.03, 16.54], [9.65, 7.3, 16.56], [9.77, 3.66, 16.86], [3.18, 6.05, 16.88], [6.53, 1.28, 16.9], [6.43, 8.43, 16.92], [3.14, 2.53, 17.23], [6.53, 4.8, 17.24], [4.59, 0.52, 17.29], [5.11, 6.82, 17.29], [8.57, 4.82, 18.1], [3.68, 4.45, 18.12], [1.12, 2.53, 18.13], [6.08, 2.87, 18.17], [7.66, 7.64, 18.51], [2.7, 7.3, 18.55], [5.27, 9.22, 18.56], [6.99, 0.05, 18.58], [3.53, 2.05, 19.39], [6.17, 5.29, 19.39], [4.95, 0.03, 19.44], [4.72, 7.3, 19.45], [4.84, 3.66, 19.76], [8.11, 6.05, 19.78], [1.6, 1.28, 19.8], [11.35, 8.43, 19.82], [8.06, 2.53, 20.12], [1.6, 4.8, 20.14], [9.52, 0.52, 20.18], [10.04, 6.82, 20.19], [3.64, 4.82, 20.99], [8.61, 4.45, 21.01], [6.05, 2.53, 21.02], [1.15, 2.87, 21.07], [2.75, 7.63, 21.35], [7.64, 7.34, 21.45], [10.24, 9.24, 21.48], [2.07, 0.09, 21.56], [8.47, 2.05, 22.25], [11.11, 5.25, 22.27], [9.83, 0.02, 22.29], [9.67, 7.32, 22.33], [9.77, 3.67, 22.66], [3.19, 6.05, 22.65], [6.57, 1.32, 22.76], [6.44, 8.4, 22.75], [3.11, 2.51, 22.91], [6.49, 4.77, 23.16], [4.58, 0.58, 23.04], [5.04, 6.98, 23.14], [8.67, 4.8, 23.98], [3.94, 4.43, 23.67], [1.05, 2.36, 23.81], [6.15, 2.85, 24.11], [7.83, 7.68, 24.28], [2.55, 7.15, 24.28], [5.7, 9.16, 24.73], [7.0, 0.08, 24.38], [3.46, 2.12, 25.1], [6.23, 5.38, 25.2], [4.79, 0.15, 25.18], [4.55, 7.32, 25.36], [4.7, 3.75, 25.46], [8.37, 6.14, 25.44], [1.39, 1.21, 25.42], [11.32, 8.38, 25.37], [7.67, 3.13, 26.77], [11.25, 4.73, 26.61], [3.18, 9.3, 25.93], [10.08, 7.02, 26.14], [3.5, 4.96, 26.55], [8.23, 5.14, 27.29], [5.64, 3.27, 27.25], [1.2, 2.45, 26.94], [7.49, 3.4, 50.05], [8.51, 5.44, 50.73], [7.67, 6.69, 48.64], [8.49, 1.98, 48.47], [7.7, 3.12, 46.52], [8.55, 5.39, 46.58], [7.67, 6.69, 44.58], [8.48, 2.0, 44.58], [7.71, 3.1, 42.6], [8.57, 5.36, 42.61], [7.67, 6.69, 40.63], [8.48, 2.0, 40.63], [7.71, 3.1, 38.66], [8.57, 5.36, 38.66], [7.67, 6.69, 36.69], [8.48, 2.0, 36.69], [7.71, 3.1, 34.71], [8.57, 5.36, 34.72], [7.65, 6.72, 32.77], [8.5, 1.98, 32.8], [7.61, 3.12, 30.94], [8.56, 5.34, 30.85], [7.66, 6.57, 28.86], [8.42, 1.97, 29.06], [4.24, 1.02, 50.05], [5.25, 3.06, 50.73], [4.42, 4.3, 48.64], [8.4, 9.14, 48.47], [4.44, 0.74, 46.52], [5.3, 3.01, 46.58], [4.42, 4.31, 44.58], [8.39, 9.15, 44.58], [4.45, 0.71, 42.6], [5.31, 2.98, 42.61], [4.42, 4.31, 40.63], [8.39, 9.15, 40.63], [4.45, 0.71, 38.66], [5.31, 2.98, 38.66], [4.42, 4.31, 36.69], [8.39, 9.15, 36.69], [4.45, 0.71, 34.71], [5.31, 2.98, 34.72], [4.43, 4.28, 32.7], [8.38, 9.17, 32.71], [4.49, 0.67, 30.64], [5.26, 2.98, 30.68], [4.51, 4.49, 28.67], [8.28, 9.07, 28.59], [4.15, 8.17, 50.05], [2.0, 0.67, 50.73], [1.16, 1.92, 48.64], [5.14, 6.75, 48.47], [4.35, 7.89, 46.52], [2.04, 0.62, 46.58], [1.16, 1.92, 44.58], [5.14, 6.77, 44.58], [4.36, 7.87, 42.6], [2.06, 0.59, 42.61], [1.16, 1.92, 40.63], [5.14, 6.77, 40.63], [4.36, 7.87, 38.66], [2.06, 0.59, 38.66], [1.16, 1.92, 36.69], [5.14, 6.77, 36.69], [4.36, 7.87, 34.71], [2.06, 0.59, 34.72], [1.2, 1.89, 32.71], [5.11, 6.75, 32.74], [4.46, 7.8, 30.67], [2.09, 0.55, 30.7], [1.08, 2.08, 28.99], [5.17, 6.9, 28.62], [10.75, 5.79, 50.05], [11.76, 7.83, 50.73], [10.93, 9.07, 48.64], [1.89, 4.37, 48.47], [10.95, 5.51, 46.52], [11.81, 7.78, 46.58], [10.93, 9.08, 44.58], [1.88, 4.38, 44.58], [10.96, 5.48, 42.6], [11.82, 7.75, 42.61], [10.93, 9.08, 40.63], [1.88, 4.38, 40.63], [10.96, 5.48, 38.66], [11.82, 7.75, 38.66], [10.93, 9.08, 36.69], [1.88, 4.38, 36.69], [10.96, 5.48, 34.71], [11.82, 7.75, 34.72], [10.92, 9.08, 32.77], [1.89, 4.36, 32.8], [10.92, 5.56, 30.95], [11.88, 7.75, 30.79], [10.65, 9.17, 29.16], [1.96, 4.42, 29.16]], "relaxed_positions_A": [[7.74, 7.41, 6.87], [2.59, 7.51, 6.92], [5.26, 9.18, 7.24], [6.7, 0.19, 7.21], [3.4, 2.34, 7.67], [6.53, 4.52, 7.92], [7.87, 9.28, 7.72], [4.43, 7.35, 7.76], [4.74, 3.57, 8.39], [7.9, 6.06, 8.25], [1.8, 1.29, 8.32], [11.24, 8.62, 8.06], [7.83, 2.64, 8.46], [11.28, 4.93, 8.58], [9.55, 0.69, 8.56], [10.02, 6.95, 8.66], [3.65, 4.88, 9.4], [9.03, 4.47, 9.06], [5.85, 2.31, 9.46], [1.3, 2.96, 9.58], [3.16, 7.68, 9.65], [7.55, 7.34, 9.81], [10.59, 9.2, 10.08], [2.15, 0.26, 10.03], [8.32, 2.32, 10.63], [11.11, 5.44, 10.7], [9.8, 0.09, 10.62], [9.66, 7.33, 10.77], [9.81, 3.66, 11.03], [3.26, 6.06, 11.07], [6.54, 1.27, 11.13], [6.41, 8.46, 11.16], [3.12, 2.5, 11.4], [6.53, 4.78, 11.5], [4.63, 0.48, 11.51], [5.16, 6.8, 11.55], [8.57, 4.82, 12.3], [3.68, 4.45, 12.33], [1.12, 2.53, 12.34], [6.08, 2.87, 12.38], [7.66, 7.64, 12.71], [2.7, 7.3, 12.76], [5.27, 9.22, 12.77], [6.99, 0.05, 12.79], [3.53, 2.05, 13.6], [6.17, 5.29, 13.6], [4.95, 0.03, 13.65], [4.72, 7.3, 13.66], [4.84, 3.66, 13.97], [8.11, 6.05, 13.99], [1.6, 1.28, 14.0], [11.35, 8.43, 14.03], [8.06, 2.53, 14.33], [1.6, 4.8, 14.35], [9.52, 0.52, 14.39], [10.04, 6.82, 14.4], [3.64, 4.82, 15.2], [8.61, 4.45, 15.22], [6.05, 2.53, 15.23], [1.15, 2.87, 15.28], [2.73, 7.64, 15.61], [7.63, 7.3, 15.65], [10.19, 9.22, 15.67], [2.06, 0.05, 15.69], [8.46, 2.05, 16.49], [11.1, 5.29, 16.49], [0.02, 0.03, 16.54], [9.65, 7.3, 16.56], [9.77, 3.66, 16.86], [3.18, 6.05, 16.88], [6.53, 1.28, 16.9], [6.43, 8.43, 16.92], [3.14, 2.53, 17.23], [6.53, 4.8, 17.24], [4.59, 0.52, 17.29], [5.11, 6.82, 17.29], [8.57, 4.82, 18.1], [3.68, 4.45, 18.12], [1.12, 2.53, 18.13], [6.08, 2.87, 18.17], [7.66, 7.64, 18.51], [2.7, 7.3, 18.55], [5.27, 9.22, 18.56], [6.99, 0.05, 18.58], [3.53, 2.05, 19.39], [6.17, 5.29, 19.39], [4.95, 0.03, 19.44], [4.72, 7.3, 19.45], [4.84, 3.66, 19.76], [8.11, 6.05, 19.78], [1.6, 1.28, 19.8], [11.35, 8.43, 19.82], [8.06, 2.53, 20.12], [1.6, 4.8, 20.14], [9.52, 0.52, 20.18], [10.04, 6.82, 20.19], [3.64, 4.82, 20.99], [8.61, 4.45, 21.01], [6.05, 2.53, 21.02], [1.15, 2.87, 21.07], [2.74, 7.64, 21.36], [7.64, 7.33, 21.45], [10.24, 9.24, 21.48], [2.06, 0.09, 21.55], [8.47, 2.05, 22.25], [11.11, 5.26, 22.26], [9.83, 0.03, 22.29], [9.67, 7.31, 22.33], [9.77, 3.67, 22.66], [3.18, 6.05, 22.65], [6.57, 1.32, 22.75], [6.44, 8.4, 22.74], [3.13, 2.51, 22.93], [6.48, 4.79, 23.17], [4.59, 0.57, 23.04], [5.05, 6.98, 23.13], [8.65, 4.82, 23.97], [3.91, 4.44, 23.69], [1.06, 2.37, 23.81], [6.13, 2.86, 24.09], [7.81, 7.67, 24.29], [2.56, 7.15, 24.29], [5.68, 9.17, 24.7], [7.0, 0.08, 24.37], [3.45, 2.11, 25.1], [6.23, 5.38, 25.22], [4.8, 0.13, 25.18], [4.57, 7.32, 25.35], [4.7, 3.73, 25.47], [8.36, 6.13, 25.46], [1.4, 1.22, 25.42], [11.33, 8.39, 25.38], [7.69, 3.14, 26.79], [11.26, 4.72, 26.62], [3.19, 9.32, 25.93], [10.07, 7.04, 26.14], [3.5, 4.92, 26.57], [8.23, 5.14, 27.3], [5.66, 3.25, 27.25], [1.18, 2.48, 26.93], [7.49, 3.4, 50.08], [8.5, 5.44, 50.76], [7.67, 6.69, 48.67], [8.48, 1.98, 48.5], [7.7, 3.13, 46.55], [8.55, 5.4, 46.61], [7.67, 6.69, 44.61], [8.48, 2.0, 44.61], [7.7, 3.1, 42.64], [8.57, 5.36, 42.64], [7.67, 6.69, 40.66], [8.48, 2.0, 40.66], [7.7, 3.1, 38.69], [8.57, 5.36, 38.69], [7.67, 6.69, 36.72], [8.48, 2.0, 36.72], [7.7, 3.1, 34.74], [8.57, 5.36, 34.75], [7.65, 6.72, 32.79], [8.5, 1.98, 32.82], [7.62, 3.12, 30.95], [8.56, 5.34, 30.87], [7.66, 6.59, 28.89], [8.43, 1.95, 29.07], [4.23, 1.02, 50.08], [5.25, 3.06, 50.76], [4.41, 4.3, 48.67], [8.39, 9.14, 48.5], [4.44, 0.74, 46.55], [5.3, 3.01, 46.61], [4.42, 4.31, 44.61], [8.39, 9.15, 44.61], [4.45, 0.72, 42.64], [5.31, 2.98, 42.64], [4.42, 4.31, 40.66], [8.39, 9.15, 40.66], [4.45, 0.72, 38.69], [5.31, 2.98, 38.69], [4.42, 4.31, 36.72], [8.39, 9.15, 36.72], [4.45, 0.72, 34.74], [5.31, 2.98, 34.75], [4.43, 4.27, 32.72], [8.38, 9.17, 32.74], [4.5, 0.66, 30.67], [5.26, 2.98, 30.68], [4.51, 4.49, 28.66], [8.28, 9.08, 28.61], [4.14, 8.17, 50.08], [1.99, 0.67, 50.76], [1.16, 1.92, 48.67], [5.14, 6.75, 48.5], [4.35, 7.89, 46.55], [2.04, 0.63, 46.61], [1.16, 1.92, 44.61], [5.13, 6.77, 44.61], [4.36, 7.87, 42.64], [2.06, 0.59, 42.64], [1.16, 1.92, 40.66], [5.13, 6.77, 40.66], [4.36, 7.87, 38.69], [2.06, 0.59, 38.69], [1.16, 1.92, 36.72], [5.13, 6.77, 36.72], [4.36, 7.87, 34.74], [2.06, 0.59, 34.75], [1.19, 1.89, 32.73], [5.11, 6.75, 32.76], [4.48, 7.8, 30.7], [2.1, 0.55, 30.72], [1.08, 2.08, 29.0], [5.17, 6.91, 28.65], [10.74, 5.79, 50.08], [11.76, 7.83, 50.76], [10.92, 9.07, 48.67], [1.88, 4.37, 48.5], [10.95, 5.51, 46.55], [11.81, 7.78, 46.61], [10.93, 9.08, 44.61], [1.88, 4.38, 44.61], [10.96, 5.49, 42.64], [11.82, 7.75, 42.64], [10.93, 9.08, 40.66], [1.88, 4.38, 40.66], [10.96, 5.49, 38.69], [11.82, 7.75, 38.69], [10.93, 9.08, 36.72], [1.88, 4.38, 36.72], [10.96, 5.49, 34.74], [11.82, 7.75, 34.75], [10.92, 9.08, 32.79], [1.89, 4.36, 32.83], [10.92, 5.55, 30.98], [11.89, 7.74, 30.81], [10.65, 9.15, 29.19], [1.95, 4.43, 29.17]], "largest_force_eV_per_A": 0.039}, "notes_on_the_results": {"warnings": ["Alone, the slab of BiScO₃ has rearranged, moving an atom of Bi by 1.4 Å. Its bare levels are that slab's, and the work is measured against it."]}, "run_times": ["structure search with the learned potential PET-MAD and D3 (236 atoms): 626 s on 16 vCPUs (AMD EPYC).", "r²SCAN+rVV10 potentials and edges of a bulk crystal in our DFT code, 2 runs (4 to 20 atoms): 5 to 12 s each on 16 vCPUs (AMD EPYC).", "HSE06 band edges of a bulk crystal in our DFT code (20 atoms): 8 s on 60 vCPUs (AMD EPYC).", "HSE06 band edges of a bulk crystal in our DFT code (4 atoms): 8 s on 16 vCPUs (AMD EPYC).", "r²SCAN+rVV10 relaxation of a slab in our DFT code, 5 runs (96 to 236 atoms): 108 to 724 s each on 16 vCPUs (Intel Xeon).", "r²SCAN+rVV10 single point of a slab in our DFT code, 5 runs (96 to 236 atoms): 43 to 286 s each on 16 vCPUs (Intel Xeon)."]}